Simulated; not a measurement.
{"material": "amorphous Al₄₇Si₃₇Y₁₆ oxynitride with 5% N", "family": "silicate, aluminate and oxynitride glasses", "design": {"Al": 47, "Mg": 0, "Sr": 0, "La": 0, "Y": 16, "Sc": 0, "Ta": 0, "Ti": 0, "nitrogen": 5}, "nominal_atomic_percent": {"Al": 17.78, "Si": 13.99, "Y": 6.05, "O": 59.07, "N": 3.11}, "method": "One small cell of this glass, which a learned potential quenched from the melt. r²SCAN in the DFT code relaxed the atoms without spin, in a cell whose volume the potential had set, and HSE06 was run on the result. A gap lies between a cell's highest filled and lowest empty levels at Γ, so tail and defect states count. The formation energy is from the elements' crystals and O₂ and N₂ molecules, with no correction. The quench is many orders of magnitude faster than any real melt's, and the glass has no hydrogen or pores, so a deposited film may be denser or lighter. This composition may crystallise, unmix or lose nitrogen when it is really melted.", "check_against_measurements": "None of these values has been checked against measurements.", "atoms_in_the_cell": {"Al": 15, "N": 2, "O": 49, "Si": 11, "Y": 5}, "shows_crystalline_order": false, "formation_energy_ev_per_atom": -3.058, "r2scan_gap_ev": 3.833, "hse06_gap_ev": 4.769, "relaxation": {"converged": true, "steps": 7, "energy_change_ev": -0.084, "largest_force_left_ev_per_angstrom": 0.044}, "structure_from_the_learned_potential": {"cubic_cell_side_angstrom": 10.191, "positions_angstrom": {"Al": [[3.302, 1.057, 6.29], [7.43, 8.961, 4.073], [0.916, 0.769, 8.319], [1.817, 7.417, 3.565], [9.195, 4.365, 2.429], [3.82, 5.72, 8.847], [0.703, 2.08, 5.349], [2.073, 4.135, 3.035], [7.637, 5.928, 4.643], [3.326, 2.528, 8.947], [6.519, 3.459, 3.737], [1.284, 1.993, 1.218], [8.627, 6.73, 0.048], [8.08, 3.709, 6.348], [7.669, 7.274, 6.966]], "N": [[7.761, 3.195, 2.488], [6.879, 1.16, 0.563]], "O": [[6.296, 9.772, 5.147], [9.688, 3.171, 6.052], [0.13, 4.037, 8.576], [5.376, 6.675, 1.145], [6.784, 3.048, 5.466], [9.065, 5.147, 4.022], [3.053, 6.45, 0.132], [1.374, 5.747, 3.574], [6.191, 5.156, 4.126], [3.422, 4.921, 2.167], [8.598, 9.716, 3.143], [2.497, 7.865, 5.161], [0.78, 8.665, 3.114], [8.93, 2.829, 0.212], [3.335, 7.568, 2.595], [4.799, 2.926, 3.803], [2.688, 2.355, 2.298], [0.996, 9.252, 8.39], [5.364, 4.919, 8.178], [6.369, 8.34, 7.492], [6.539, 3.883, 0.156], [8.851, 8.281, 7.832], [3.872, 2.449, 7.209], [5.337, 9.246, 0.414], [6.566, 0.685, 7.611], [0.278, 0.815, 4.323], [4.244, 9.818, 6.614], [4.291, 1.536, 9.989], [0.643, 6.806, 7.009], [7.844, 5.51, 6.41], [3.392, 0.859, 4.504], [0.369, 0.643, 1.684], [9.422, 1.35, 8.389], [1.726, 3.317, 4.602], [1.577, 1.248, 6.725], [1.71, 1.785, 9.61], [0.053, 7.08, 9.57], [2.943, 4.22, 9.163], [2.963, 5.321, 5.926], [7.628, 8.088, 0.551], [0.701, 3.684, 1.838], [7.601, 6.012, 8.986], [3.44, 7.005, 7.765], [4.692, 0.665, 2.304], [6.219, 8.428, 2.864], [9.223, 5.579, 1.169], [7.764, 3.494, 8.131], [7.855, 7.611, 5.125], [4.87, 7.126, 5.476]], "Si": [[5.282, 0.698, 0.725], [3.421, 6.896, 6.162], [3.811, 6.361, 1.579], [10.16, 10.062, 3.067], [3.877, 1.746, 3.218], [6.767, 4.631, 8.958], [9.225, 2.92, 8.835], [6.153, 8.107, 1.268], [5.873, 9.721, 6.755], [0.237, 7.872, 8.12], [7.434, 2.686, 0.934]], "Y": [[4.379, 8.896, 4.22], [4.797, 4.158, 5.926], [7.705, 9.959, 9.105], [0.682, 5.142, 5.646], [1.097, 5.167, 10.162]]}}, "structure_relaxed_by_dft": {"cubic_cell_side_angstrom": 10.191, "positions_angstrom": {"Al": [[3.304, 1.036, 6.305], [7.445, 8.981, 4.102], [0.919, 0.775, 8.319], [1.806, 7.43, 3.555], [9.187, 4.36, 2.418], [3.828, 5.746, 8.84], [0.71, 2.078, 5.34], [2.076, 4.137, 3.029], [7.635, 5.938, 4.636], [3.339, 2.538, 8.954], [6.522, 3.468, 3.733], [1.275, 1.983, 1.21], [8.639, 6.719, 0.051], [8.086, 3.698, 6.328], [7.675, 7.252, 6.989]], "N": [[7.752, 3.202, 2.476], [6.857, 1.159, 0.58]], "O": [[6.292, 9.761, 5.184], [9.703, 3.173, 6.056], [0.151, 4.05, 8.6], [5.406, 6.659, 1.188], [6.78, 3.041, 5.46], [9.05, 5.112, 4.031], [3.093, 6.478, 0.131], [1.367, 5.753, 3.554], [6.184, 5.156, 4.133], [3.412, 4.917, 2.142], [8.586, 9.744, 3.139], [2.48, 7.869, 5.158], [0.78, 8.679, 3.066], [8.915, 2.836, 0.201], [3.348, 7.553, 2.611], [4.797, 2.929, 3.786], [2.669, 2.332, 2.313], [0.997, 9.259, 8.395], [5.378, 4.942, 8.152], [6.376, 8.323, 7.519], [6.522, 3.874, 0.134], [8.846, 8.293, 7.851], [3.877, 2.439, 7.209], [5.353, 9.236, 0.436], [6.506, 0.662, 7.66], [0.316, 0.845, 4.269], [4.227, 9.786, 6.631], [4.27, 1.505, 9.995], [0.618, 6.814, 6.998], [7.85, 5.499, 6.395], [3.397, 0.864, 4.521], [0.32, 0.646, 1.634], [9.428, 1.364, 8.378], [1.714, 3.34, 4.6], [1.578, 1.243, 6.723], [1.711, 1.805, 9.599], [0.065, 7.078, 9.57], [2.969, 4.234, 9.167], [2.968, 5.335, 5.907], [7.635, 8.069, 0.564], [0.706, 3.68, 1.818], [7.612, 6.011, 8.982], [3.421, 7.018, 7.755], [4.689, 0.658, 2.321], [6.239, 8.415, 2.888], [9.248, 5.578, 1.17], [7.778, 3.492, 8.113], [7.874, 7.61, 5.133], [4.862, 7.141, 5.49]], "Si": [[5.268, 0.682, 0.739], [3.406, 6.908, 6.151], [3.829, 6.365, 1.585], [10.154, 10.072, 3.032], [3.866, 1.735, 3.226], [6.774, 4.63, 8.943], [9.24, 2.934, 8.825], [6.172, 8.1, 1.292], [5.852, 9.688, 6.787], [0.229, 7.876, 8.119], [7.431, 2.681, 0.93]], "Y": [[4.388, 8.878, 4.231], [4.794, 4.163, 5.906], [7.684, 9.956, 9.118], [0.676, 5.152, 5.614], [1.104, 5.185, 0.001]]}}, "run_times": ["a learned potential's quench at 7 K/ps in LAMMPS, 4 melts to a run, 4 runs (399 to 402 atoms): 3,874 to 4,392 s each on 4 vCPUs (AMD EPYC).", "a learned potential's quench of 6 small cells in LAMMPS (79 atoms): 276 s on 4 vCPUs (AMD EPYC).", "r²SCAN relaxation, 6 runs (79 to 82 atoms): 23 to 48 s each on 16 vCPUs (AMD EPYC).", "r²SCAN single point, 6 runs (79 to 82 atoms): 6 to 8 s each on 16 vCPUs (AMD EPYC, Intel Xeon).", "HSE06 single point, 6 runs (79 to 82 atoms): 12 to 24 s each on 16 vCPUs (AMD EPYC, Intel Xeon)."]}